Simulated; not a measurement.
{"formula": "YRuSn3", "space_group": "I4mm", "property": "plasma frequency and Fermi velocity", "method": {"name": "r²SCAN", "program": "The DFT code and BoltzTraP2 26.3.1", "known_error": "In our tests on 28 metals, its plasma frequencies missed the measured ones by 13% in the median and were mostly too high, most of all in the magnets Fe and FeSn, at 1.7 and 2.6 times the measured."}, "notes": ["BoltzTraP2 interpolated the bands from 153 irreducible k-points. The sums over the Fermi surface are at 300 K, without spin–orbit coupling. The plasma frequency is Drude's, unscreened. All electrons are taken to have one mean free path λ, which isn't calculated. Correlations that make electrons heavier are left out."], "structure": {"cell": {"a": 4.692, "c": 11.026}, "sites": [["Y", "2a", 0, 0, 0], ["Ru", "2a", 0, 0, 0.3308], ["Sn", "2a", 0, 0, 0.5562], ["Sn", "4b", 0, 0.5, 0.2371]], "relaxed_in": "r²SCAN", "starting_structure": "a guess, made by putting other elements into a known structure and scaling its cell"}, "values": {"plasma_frequency_eV": 3.64, "rms_fermi_velocity_1e5_m_per_s": 5.83, "resistivity_times_mean_free_path_1e-16_ohm_m2": 22.2, "lowest_plasma_frequency_eV": 3.13, "highest_plasma_frequency_eV": 4.49, "resistivity_times_mean_free_path_along_best_axis_1e-16_ohm_m2": 14.8, "resistivity_times_mean_free_path_along_worst_axis_1e-16_ohm_m2": 29.5}, "ground_state": {"method": "r²SCAN", "program": "dft", "energy_above_hull_meV_per_atom": 172, "magnetic_order": "none"}, "notes_on_the_results": {"notes": ["The plasma frequency is 3.13 eV in the ab plane and 4.49 along c, with a root mean square of 3.64. On their own k-mesh, these sums have 0.36 states per eV and atom at the Fermi level.", "The resistivity times λ is 29.5 × 10⁻¹⁶ Ω m² in the ab plane and 14.8 along c, with a harmonic mean of 22.2.", "The remaining notes are on the crystal's structure and ground state.", "Another structure of this formula, one built by analogy with a form of SmRuSn₃, in space group Pm-3n, lies 135 meV per atom below the crystal."]}, "run_times": {"this_property": ["r²SCAN single point with band energies, 3 runs (5 atoms, 400 k-points): from 23 s (bands at 66 k-points) to 48 s (bands at 320 k-points) on 4 vCPUs (Intel Xeon), summing to 94 s.", "BoltzTraP2, band interpolation and Boltzmann transport, 2 runs (5 atoms, 4 bands): 5 s (66 irreducible k-points) and 5 s (153 irreducible k-points) on 4 vCPUs (AMD EPYC).", "Together these used 6.9 vCPU-minutes."]}}